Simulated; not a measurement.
{"reaction": "Sn(N(CH3)2)4 + N2H4 → Sn(N(CH3)2)3(NH2NH) + HN(CH3)2", "what": "Protolysis in the gas: the NH2NH of N2H4 takes the place of N(CH3)2 on Sn, and that leaves with its H.", "about": "One reaction of two uncharged molecules in the gas. The first is a precursor for atomic layer or chemical vapour deposition, a fragment of one or the product of its earlier exchanges, and the other a co-reactant, etchant, by-product or radical that it may meet. Such reactions run where doses overlap, and are only analogues of those on a surface. The reaction was listed by rule, so the same pair may react faster in another way, and its molecules may never have been made. Each is taken as a monomer, though some, such as BH3 and many of Al's, dimerise. Formulas show which atoms are joined, and no multiple bonds.", "method": {"program": "PySCF 2.15.1, in Gaussian basis sets with density fitting. Elements beyond Kr have scalar-relativistic core potentials, and lighter ones no relativity.", "search": "The learned potential OrbMol-v2 searched each molecule's shapes, conformers and spins. It sought the path from random guesses with the bonds half made, and by drawing the free molecules together, and followed each saddle down on both sides. Isomers of one complex are taken to interconvert freely.", "structures": "The lowest few forms of each molecule and the lowest path's saddles were relaxed in ωB97X-D3(BJ), in def2-TZVP with def2-SVP on C and H. So were that path's intermediates, and the reactants' complex and the deepest one where the potential binds them by over 34 kJ/mol, in one whole spin. That functional also gave the harmonic vibrations (by finite differences), the dipoles, the Mayer bond orders and the Hirshfeld charges, whose free atoms are spherical, spin-restricted Hartree–Fock ones.", "energies": "Single points on those structures in def2-TZVPD, with no counterpoise correction. ωB97M-V is the main method, and each molecule has the spin that is lowest in it. Open shells are unrestricted, and so is a singlet saddle, pair's complex or molecule with a partly filled d shell, where ωB97X-D3(BJ) finds that lower. Those states were tested for stability only in that functional, from which the others start. The d⁰ molecules of Cr, Ru and Os were tested too, unless a doubt says otherwise, but are taken as open shells only where all four functionals prefer that by 8 kJ/mol or more, since exact exchange favours it. Other singlet molecules are restricted and untested. r²SCAN has no exact exchange, and usually puts barriers too low. Spin–orbit coupling is left out, but for the levels of free O, OH and halogen atoms, which are from separate first-order PBE0 runs in our DFT code.", "thermal_terms": "Ideal gases at 1 bar, of rigid rotors with unscaled harmonic vibrations, each in one conformer. The entropy of modes under about 100 cm⁻¹ is damped by Grimme's formula. All the methods share these terms.", "rates": "Transition-state theory from the free reactants over each saddle, with Eckart's tunnelling. That is in series with their meeting, as hard spheres 5 Å across, and with the products' parting, by detailed balance with such a meeting (or for a single product, with its falling apart at kT/h). They're forward rates, in the limit of high pressure, with any complex in a steady state. An error of 10 kJ/mol changes one eightfold at 300 °C. The shared entropies' error can be tenfold too, and isn't in the spread."}, "known_errors": ["Against measurements on small molecules, ωB97M-V missed three of our five marks. Its reaction enthalpies are off by 7 kJ/mol on average (8%) in 27 cases with no transition metal, which passed, and by 20 (24%) in 14 with one, which missed. Its 16 rates of abstraction are off threefold on average, which passed. Its 12 other rates are off twentyfold, and their changes between like cases by 106%, which missed. The worst are its only two of transition metals: Ti(NMe2)4 with NH3 is ten million times too slow, for no known reason, and Fe(CO)4 with H2, which changes spin, 20,000 times too fast. Its 20 activation energies are off by 7 kJ/mol (42%), which missed. In that order CCSD(T), which lacks that Ti case, is off by 6%, 16%, elevenfold, eightfold and 21%. Four more cases have no calculated rate. Nearly all the rates are of silanes and germanes, and none is of Mo, W, Ru, Rh or Ir, nor of an exchange between centres, a silylation, an addition to an oxo or a transfer of O.", "In 47 random cases with a rate, most of them small, a separate search from other random starts gave one over ten times higher in 1 (2%), by 300,000 times, and over ten times lower in 2.", "DFT refines only the potential's lowest saddle for a stage, unless that fails. "], "molecules": {"Sn(N(CH3)2)4": {"spin": "singlet", "reacting_bonds": ["Sn–N 2.01 Å, order 0.87"], "charges_e": ["Sn +0.66"], "dipole_D": 0.01, "symmetry_number": 4}, "N2H4": {"spin": "singlet", "reacting_bonds": ["H–N 1.02 Å, order 0.99"], "dipole_D": 2.04, "symmetry_number": 2}, "Sn(N(CH3)2)3(NH2NH)": {"spin": "singlet", "reacting_bonds": ["Sn–N 2.02 Å, order 0.92; summed over that group's 2 donor atoms, 0.96"], "charges_e": ["Sn +0.66"], "dipole_D": 1.48, "symmetry_number": 1}, "HN(CH3)2": {"spin": "singlet", "reacting_bonds": ["H–N 1.01 Å, order 0.98"], "dipole_D": 1.07, "symmetry_number": 1}}, "reaction_enthalpy_at_298_K_kJ_mol": {"ωB97M-V": 3.5, "PW6B95-D3(BJ)": 4.8, "PBE0-D3(BJ)": 3.2, "r²SCAN-D4": 1.9, "range": "2.9 kJ/mol, of values near zero", "signs": "too near zero to tell"}, "of_which_zero_point_kJ_mol": -0.5, "reaction_entropy_at_298_K_J_mol_K": 32.2, "ωB97M-V_reaction_free_energy_at_1_bar_kJ_mol": {"100 °C": -8.5, "200 °C": -11.8, "300 °C": -15.1, "400 °C": -18.3}, "paths": [{"whole_spin": "singlet", "tries": 224, "path": "The lowest found. A lower one may exist.", "stages": [{"saddle_between": "the reactants' complex and the products' complex, by descents on the potential, whose saddle is like this one", "imaginary_mode_cm-1": "1250i", "enthalpy_over_the_free_reactants_at_298_K_kJ_mol": {"ωB97M-V": 31.0, "PW6B95-D3(BJ)": 32.9, "PBE0-D3(BJ)": 21.4, "r²SCAN-D4": 11.9, "range": "21.0 kJ/mol, 86% of their mean size", "signs": "agree"}, "of_which_zero_point_kJ_mol": -1.6, "entropy_at_298_K_J_mol_K": -177.2, "parting": ["Sn–N 2.20 Å, order 0.55", "H–N 1.35 Å, order 0.43"], "forming": ["Sn–N 2.25 Å, order 0.68; summed over that group's 2 donor atoms, 0.71", "H–N 1.25 Å, order 0.50"], "charge_on_the_first_reactants_atoms_e": 0.05, "structure_Å": "Sn 0.00 0.00 0.00; C 1.76 2.19 -1.17; H 1.82 2.23 -2.28; H 2.51 1.47 -0.82; H 2.06 3.19 -0.80; N 0.44 1.84 -0.70; C -0.59 2.76 -1.15; H -0.40 3.78 -0.76; H -1.57 2.43 -0.80; H -0.63 2.83 -2.25; C 2.11 -1.61 -1.41; H 2.01 -1.31 -2.47; H 2.65 -2.58 -1.39; H 2.76 -0.87 -0.91; N 0.83 -1.71 -0.73; C -0.04 -2.70 -1.33; H 0.40 -3.71 -1.23; H -0.21 -2.53 -2.41; H -1.02 -2.71 -0.84; C -1.46 1.19 2.50; H -1.42 1.35 3.59; H -1.09 2.10 2.00; H -2.51 1.05 2.21; N -0.63 0.05 2.10; C -0.97 -1.19 2.80; H -2.02 -1.49 2.64; H -0.81 -1.08 3.89; H -0.32 -2.00 2.44; C -2.03 -0.06 -2.18; H -1.12 0.37 -2.63; H -2.18 -1.06 -2.63; H -2.88 0.58 -2.49; N -1.91 -0.11 -0.73; C -3.03 -0.75 -0.11; H -2.93 -0.76 0.98; H -3.17 -1.81 -0.44; H -3.98 -0.22 -0.35; N 1.73 0.18 1.42; H 0.60 0.26 2.14; H 2.35 0.97 1.29; N 2.54 -0.97 1.72; H 2.38 -1.24 2.69; H 2.19 -1.74 1.14"}], "lowest_complexes_found": [{"what": "the products' complex", "enthalpy_over_the_free_reactants_at_298_K_kJ_mol": {"ωB97M-V": -45.6, "PW6B95-D3(BJ)": -39.5, "PBE0-D3(BJ)": -40.6, "r²SCAN-D4": -46.1, "range": "6.6 kJ/mol, 15% of their mean size", "signs": "agree"}, "entropy_at_298_K_J_mol_K": -171.5, "parting": ["Sn–N 2.44 Å, order 0.36", "H–N 2.66 Å, order 0.00"], "forming": ["Sn–N 2.04 Å, order 0.89; summed over that group's 2 donor atoms, 0.91", "H–N 1.02 Å, order 0.93"], "charge_on_the_first_reactants_atoms_e": 0.04}, {"what": "the reactants' complex", "enthalpy_over_the_free_reactants_at_298_K_kJ_mol": {"ωB97M-V": -29.8, "PW6B95-D3(BJ)": -27.0, "PBE0-D3(BJ)": -27.0, "r²SCAN-D4": -29.9, "range": "2.9 kJ/mol, 10% of their mean size", "signs": "agree"}, "entropy_at_298_K_J_mol_K": -165.7, "parting": ["Sn–N 2.04 Å, order 0.79", "H–N 1.02 Å, order 0.98"], "forming": ["Sn–N 2.62 Å, order 0.30; summed over that group's 2 donor atoms, 0.32", "H–N 2.17 Å, order 0.02"], "charge_on_the_first_reactants_atoms_e": -0.09}]}], "rates": {"°C": [100, 200, 300, 400], "log10_rate_constant_cm3_per_molecule_and_s": {"ωB97M-V": [-19.5, -18.4, -17.7, -17.1], "PW6B95-D3(BJ)": [-19.7, -18.7, -17.9, -17.3], "PBE0-D3(BJ)": [-18.1, -17.4, -16.8, -16.4], "r²SCAN-D4": [-16.8, -16.3, -15.9, -15.6], "range": [2.9, 2.4, 2.0, 1.7]}, "ωB97M-V_log10_chance_per_collision": [-10.1, -9.1, -8.4, -7.9], "ωB97M-V_limited_at_300_°C_by": "a saddle", "ωB97M-V_tunnelling_factor_at_the_highest_saddle": [2.9, 1.9, 1.6, 1.4]}, "run_times": ["search over shapes, conformers and spins, with the learned potential OrbMol-v2, 2 runs (33 to 37 atoms): 204 to 261 s each on 16 vCPUs (AMD EPYC).", "ωB97X-D3(BJ) relaxations and vibrations, and single points in four functionals, in PySCF, 2 runs (33 to 37 atoms): 5,085 to 5,681 s each on 16 vCPUs (AMD EPYC).", "search over shapes, conformers and spins, with the learned potential OrbMol-v2, 2 runs (6 to 10 atoms): 16 to 25 s each on 4 vCPUs (AMD EPYC).", "ωB97X-D3(BJ) relaxations and vibrations, and single points in four functionals, in PySCF, 2 runs (6 to 10 atoms): 35 to 95 s each on 4 vCPUs (AMD EPYC).", "search for a reaction's path, with the learned potential OrbMol-v2 (43 atoms): 2,210 s on 16 vCPUs (Intel Xeon).", "ωB97X-D3(BJ) saddle search and vibrations, and single points in four functionals, in PySCF (43 atoms): 9,584 s on 32 vCPUs (AMD EPYC).", "ωB97X-D3(BJ) relaxation of a complex, its vibrations, and single points in four functionals, in PySCF, 2 runs (43 atoms): 7,384 to 12,903 s each on 32 vCPUs (AMD EPYC).", "search for a reaction's path, with the learned potential OrbMol-v2 (43 atoms): 2,323 s on 32 vCPUs (AMD EPYC)."]}